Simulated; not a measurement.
{"formula": "Ra2SrIrO6", "space_group": "Fm-3m", "property": "magnetic ground state among collinear orders", "method": {"name": "r²SCAN", "program": "dft", "known_error": "On insulators without a U in our tests, it told rightly whether a magnet has a net moment or is an antiferromagnet in 124 of 135, missed measured ordered moments by 0.4 μB on average, and gave an order to 9 of 22 that really have none."}, "notes": ["The moments are spins alone, and a site's is that within a sphere whose radius is about 0.4 of its atom's shortest bond. That holds only a third to three quarters of a 4d or 5d ion's spin.", "The values with spin–orbit coupling rest on a further run, with no atom moved and the spins started along c. All the others leave it out.", "Nearly all the compounds of Ra from which the hull is built are copies of like elements' compounds, so a missing competing phase is likelier than usual.", "The magnetic orders were compared without spin–orbit coupling, which is strong on Ir, and can change which is lowest."], "caution": "Some of these results are doubtful; see the notes after them.", "structure": {"cell": {"a": 8.653}, "sites": [["Ra", "8c", 0.25, 0.25, 0.25], ["Sr", "4a", 0, 0, 0], ["Ir", "4b", 0.5, 0.5, 0.5], ["O", "24e", 0.2768, 0, 0]], "relaxed_in": "r²SCAN", "starting_structure": "a guess, made by putting other elements into another crystal's structure, with its cell estimated from like compounds, by learned potentials and a fit to DFT's volumes"}, "values": {"magnetic_order": "antiferromagnetic", "kind_of_order_is_decided_in_this_method": true, "net_moment_μB_per_formula_unit": 0.0, "site_moments_μB": {"Ir": [1.16, -1.16], "O": [0.16, -0.16]}, "with_spin_orbit": {"sizes_of_spin_moments_μB": {"Ir": 1.1, "O": 0.15}}, "without_it_on_the_same_k_points": {"sizes_of_spin_moments_μB": {"Ir": 1.16, "O": 0.16}}, "list_of_orders": [{"order": "the ground state's order (spins opposed in 2/3 of the Ir–Ir pairs at 6.12 Å)", "energy_meV_per_magnetic_atom": -53}, {"order": "spins opposed in half of the Ir–Ir pairs at 6.12 Å", "energy_meV_per_magnetic_atom": -41}, {"order": "parallel spins", "energy_meV_per_magnetic_atom": 0}, {"order": "no moments", "energy_meV_per_magnetic_atom": 574}]}, "ground_state": {"method": "r²SCAN", "program": "dft", "energy_above_hull_meV_per_atom": 0}, "notes_on_the_results": {"notes": ["By their coarse meshes of k-points, the list's energies can be several meV off.", "Spins are opposed in 2/3 of the Ir–Ir pairs at 6.12 Å and in none at 8.65 Å. The spins form alternating (100) layers, 4.3 Å apart. With its spins parallel, the net moment is 3.00 μB per formula unit, which counts the spin outside the spheres too.", "This is the lowest state found from four collinear starts. The list's distances and energies, per Ir, are from rougher runs with fewer k-points, on the structure relaxed from parallel spins. With the full k-points, and relaxed only where that promised a gain, this state lies 52 meV per Ir below parallel spins. Relaxing this order promised next to no gain, so its structure is the one to which the parallel start relaxed. In the list, the state at +574 is a metal.", "Without a U, the gap in r²SCAN of a compound with moments on an open d shell can be several times too narrow."]}}